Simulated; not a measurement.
{"material": "Fm-3m K₂Pt(111) on P4/nmm SnO(001)", "family": "junctions of semiconductors and insulators", "design": {"substrate": "SnO", "film": "K2Pt", "fit": 1}, "method": "One abrupt interface between two stoichiometric slabs in vacuum, at 0 K, with the film strained to the substrate. Indices are on the axes of each space group's standard setting. Each crystal was relaxed beforehand in r²SCAN+rVV10 in VASP. The learned potential PET-MAD ranked its faces and endings, and with D3 chose the arrangement, and but for magnetic metals and some other magnets set the film's thinning and inner displacements and each slab's far face, which DFT holds as they are. r²SCAN+rVV10 in our DFT code (PAW, 480 eV, dipole correction) relaxed up to 6 Å on each side of the interface, and the same atoms of each slab alone, for up to three pairs of endings. The values are those of the pair with the highest work of separation less the cost of its two cuts, which is the potential's less what the bare slabs gain in DFT. Band edges are those of the unstrained bulk crystals in HSE06, plus any spin–orbit shift from r²SCAN in VASP, lined up by the atoms' potentials in each slab's middle, and followed to the interface along any field there.", "check_against_measurements": {"summary": "The valence offsets were compared with published measurements on 103 pairs, whatever face was measured, and the conduction offsets on 40, many of them derived from measured gaps. They were 0.91 and 0.93 eV off (root mean square). Half of the valence offsets were within 0.38 eV, but 19 missed by over 1 eV, and the worst by 3.9 eV. Sorted afterwards, those with a face that is said to be made neutral by a partly filled plane, or with a warning of a field, did no better than predicting no change, and those with a gap of over 6 eV were about 1.2 eV off. The work and the dipole are unchecked. About a fifth of the library was added after this comparison: most of its magnets, ordered alloys and semimetals, every crystal of over 24 atoms, and those with Pr, Nd or a noble gas.", "properties": {"valence offset": {"bar": "missed, with a mean error in a change of 0.92 eV, against a bar of 0.35 and 1.76 for predicting no change", "least_change_taken_as_resolved": "0.95 eV"}, "conduction offset": {"bar": "missed, with a mean error in a change of 0.70 eV, against a bar of 0.35 and 1.42 for predicting no change", "least_change_taken_as_resolved": "0.95 eV"}}}, "known_limit": "Our DFT code often warns that a k-mesh, which is shifted off Γ, lacks the crystal's symmetry. For 107 bulk crystals with that warning, the HSE06 gaps were within 0.1 eV of VASP's. Its effect on the slabs is untested.", "warnings": ["Nothing tests how far the two crystals would react in time, or whether this interface could be grown. Other faces, endings or oxygen contents can give very different values."], "caution": "Some of these results are doubtful; see the notes after them.", "substrate": {"formula": "SnO", "space_group": "P4/nmm", "lattice_lengths_A": [3.797, 3.797, 4.771], "face": "(001)", "cells_in_the_ending": 1, "outer_planes_before_relaxing": "Sn, O₂ at 1.2 Å, Sn at 2.3 Å", "on_the_relaxed_bare_face": "each element's outermost atom lies at a depth of 0.0 Å for Sn and 1.2 Å for O", "hse06_gap_eV": 0.24, "r2scan_rvv10_gap_without_spin_orbit_coupling_eV": -0.01, "spin_orbit_coupling_included": true, "bare_ionisation_energy_eV": 4.37, "bare_electron_affinity_eV": 4.13}, "film": {"formula": "K2Pt", "space_group": "Fm-3m", "lattice_lengths_A": [7.495, 7.495, 7.495], "face": "(111)", "cells_in_the_ending": 1, "outer_planes_before_relaxing": "K, Pt at 1.1 Å, K at 2.2 Å", "on_the_relaxed_bare_face": "each element's outermost atom lies at a depth of 0.0 Å for K and 1.1 Å for Pt", "note": "The lattice lengths are the unstrained crystal's, and the bare levels the strained film's.", "hse06_gap_eV": 1.82, "r2scan_rvv10_gap_without_spin_orbit_coupling_eV": 1.55, "spin_orbit_coupling_included": true, "bare_ionisation_energy_eV": 2.99, "bare_electron_affinity_eV": 1.17}, "fit": "3 cells of K₂Pt(111) on 5 of SnO(001), with [10-1] along [110], in 72.1 Å² and 154 atoms; the film is strained by +1.3% and −2.5% in the plane and +0.7% along its normal", "values": {"valence_offset_eV": 0.38, "conduction_offset_eV": 1.96, "work_of_separation_J_per_m2": 0.21, "shortest_distance_across_A": 3.62, "interface_dipole_eV": -1.0, "alignment": "a broken gap (type III), with the lower conduction edge in SnO and the higher valence edge in K₂Pt"}, "standard_errors": {"valence_offset_eV": 0.2, "conduction_offset_eV": 0.2, "interface_dipole_eV": 0.2}, "definitions": {"valence_offset_eV": "The film's valence edge less the substrate's.", "conduction_offset_eV": "The film's conduction edge less the substrate's.", "work_of_separation_J_per_m2": "The energy to part the interface into two relaxed slabs, with the film still strained.", "shortest_distance_across_A": "The shortest distance between an atom of the substrate and one of the film.", "interface_dipole_eV": "How far joining raises the film's levels against the substrate's, from where a common vacuum level puts them.", "standard_errors": "Rough allowances for tied endings, a field in a slab, charge in r²SCAN's bands or a semimetal's gap on the k-mesh. They aren't statistical, and leave out the method's own error."}, "search": ["the learned potential PET-MAD, with D3's dispersion, relaxed 32 placings, and has a work of separation of 0.41 J/m² for this one", "SnO ends, before relaxing and in one cell of its face, in Sn, O₂ at 1.2 Å, Sn at 2.3 Å", "K₂Pt ends, before relaxing and in one cell of its face, in K, Pt at 1.1 Å, K at 2.2 Å"], "other_endings": [], "bonding": "shortest distance across 3.62 Å (K–Sn, the film's atom first); contacts within 1.17 times their covalent radii and 0.7 Å of both atoms' shortest: K–Sn 5.5 per nm² at 3.62–3.90 Å", "structure": {"cell_A": [[3.797, 3.797, 0.0], [-11.392, 7.594, 0.0], [0.0, 0.0, 64.0]], "symbols": "Sn O O Sn Sn O O Sn Sn O O Sn Sn O O Sn Sn O O Sn Sn O O Sn Sn O O Sn Sn O O Sn Sn O O Sn Sn O O Sn Sn O O Sn Sn O O Sn Sn O O Sn Sn O O Sn Sn O O Sn Sn O O Sn Sn O O Sn Sn O O Sn Sn O O Sn Sn O O Sn Sn O O Sn Sn O O Sn Sn O O Sn Sn O O Sn Sn O O Sn K Pt K K Pt K K Pt K K Pt K K Pt K K Pt K K Pt K K Pt K K Pt K K Pt K K Pt K K Pt K K Pt K K Pt K K Pt K K Pt K K Pt K K Pt K", "substrate_atoms": 100, "positions_from_the_learned_potential_A": [[-7.6, 9.5, 7.52], [-7.6, 7.6, 8.68], [-5.7, 9.5, 8.68], [-5.7, 7.6, 9.83], [-7.59, 9.49, 12.42], [-7.59, 7.59, 13.58], [-5.7, 9.49, 13.58], [-5.7, 7.59, 14.73], [-7.59, 9.49, 17.19], [-7.59, 7.59, 18.35], [-5.7, 9.49, 18.35], [-5.7, 7.59, 19.5], [-7.59, 9.49, 21.96], [-7.59, 7.59, 23.12], [-5.7, 9.49, 23.12], [-5.7, 7.59, 24.27], [-7.58, 9.5, 26.82], [-7.57, 7.6, 27.97], [-5.67, 9.5, 27.99], [-5.67, 7.59, 29.11], [-3.8, 5.7, 7.52], [-3.8, 3.8, 8.68], [-1.9, 5.7, 8.68], [-1.9, 3.8, 9.83], [-3.8, 5.7, 12.42], [-3.8, 3.8, 13.58], [-1.9, 5.7, 13.58], [-1.9, 3.8, 14.73], [-3.8, 5.7, 17.19], [-3.8, 3.8, 18.35], [-1.9, 5.7, 18.35], [-1.9, 3.8, 19.5], [-3.8, 5.7, 21.96], [-3.8, 3.8, 23.12], [-1.9, 5.7, 23.12], [-1.9, 3.8, 24.27], [-3.79, 5.69, 26.79], [-3.8, 3.78, 27.96], [-1.91, 5.67, 27.98], [-1.92, 3.78, 29.12], [-7.6, 5.7, 7.52], [-3.8, 7.6, 8.68], [-5.7, 5.7, 8.68], [-5.7, 3.8, 9.83], [-7.59, 5.7, 12.42], [-3.8, 7.59, 13.58], [-5.7, 5.7, 13.58], [-1.9, 7.59, 14.73], [-7.59, 5.7, 17.19], [-3.8, 7.59, 18.35], [-5.7, 5.7, 18.35], [-1.9, 7.59, 19.5], [-7.59, 5.7, 21.96], [-3.8, 7.59, 23.12], [-5.7, 5.7, 23.12], [-1.9, 7.59, 24.27], [-7.59, 5.7, 26.8], [-3.79, 7.59, 27.97], [-5.69, 5.69, 27.98], [-5.68, 3.8, 29.09], [-0.0, 1.9, 7.52], [3.79, 3.8, 8.68], [1.89, 1.9, 8.68], [-9.5, 7.6, 9.83], [-0.0, 1.9, 12.42], [0.0, 0.0, 13.58], [1.9, 1.9, 13.58], [-9.49, 7.59, 14.73], [-0.0, 1.9, 17.19], [0.0, 0.0, 18.35], [1.9, 1.9, 18.35], [-9.49, 7.59, 19.5], [-0.0, 1.9, 21.96], [0.0, 0.0, 23.12], [1.9, 1.9, 23.12], [-9.49, 7.59, 24.27], [-0.0, 1.88, 26.83], [-11.37, 7.59, 28.02], [-9.48, 9.5, 27.99], [-9.47, 7.59, 29.12], [-0.0, 5.7, 7.52], [-0.01, 3.8, 8.68], [-1.9, 1.9, 8.68], [1.89, 3.8, 9.83], [-0.0, 5.7, 12.42], [-0.0, 3.8, 13.58], [-1.9, 1.9, 13.58], [1.9, 3.8, 14.73], [-0.0, 5.7, 17.19], [-0.0, 3.8, 18.35], [-1.9, 1.9, 18.35], [1.9, 3.8, 19.5], [-0.0, 5.7, 21.96], [-0.0, 3.8, 23.12], [-1.9, 1.9, 23.12], [1.9, 3.8, 24.27], [-0.0, 5.66, 26.81], [-0.01, 3.77, 28.01], [-1.91, 1.87, 27.99], [1.9, 3.77, 29.13], [-6.92, 10.8, 56.48], [-7.77, 7.86, 55.3], [-4.83, 8.72, 54.2], [-7.75, 7.83, 52.06], [-4.82, 8.68, 50.97], [-6.94, 10.81, 49.87], [-4.8, 8.67, 47.71], [-6.93, 10.79, 46.61], [-7.78, 7.85, 45.51], [-6.91, 10.78, 43.35], [-7.77, 7.84, 42.25], [-4.83, 8.7, 41.16], [-7.76, 7.83, 38.99], [-4.82, 8.68, 37.89], [-6.94, 10.82, 36.75], [-4.8, 8.65, 34.61], [-6.91, 10.8, 33.55], [-7.72, 7.85, 32.28], [-5.65, 5.74, 56.48], [-2.71, 6.59, 55.3], [-3.56, 3.66, 54.2], [-2.69, 6.56, 52.06], [-3.55, 3.62, 50.97], [-5.67, 5.74, 49.87], [-3.54, 3.61, 47.71], [-5.66, 5.73, 46.61], [-2.72, 6.59, 45.51], [-5.65, 5.72, 43.35], [-2.71, 6.57, 42.25], [-3.56, 3.64, 41.16], [-2.69, 6.56, 38.99], [-3.55, 3.62, 37.89], [-5.68, 5.74, 36.76], [-3.53, 3.58, 34.62], [-5.68, 5.7, 33.59], [-2.76, 6.48, 32.31], [-0.59, 4.48, 56.48], [-1.44, 1.53, 55.3], [1.5, 2.39, 54.2], [-1.42, 1.5, 52.06], [1.51, 2.36, 50.97], [-0.61, 4.48, 49.87], [1.53, 2.34, 47.71], [-0.6, 4.46, 46.61], [-1.45, 1.53, 45.51], [-0.58, 4.45, 43.35], [-1.44, 1.51, 42.25], [1.5, 2.37, 41.16], [-1.43, 1.5, 38.99], [1.51, 2.36, 37.89], [-0.61, 4.48, 36.76], [1.56, 2.34, 34.6], [-0.57, 4.47, 33.58], [-1.4, 1.58, 32.3]], "relaxed_positions_A": [[-7.6, 9.5, 7.52], [-7.6, 7.6, 8.68], [-5.7, 9.5, 8.68], [-5.7, 7.6, 9.83], [-7.59, 9.49, 12.42], [-7.59, 7.59, 13.58], [-5.7, 9.49, 13.58], [-5.7, 7.59, 14.73], [-7.59, 9.49, 17.19], [-7.59, 7.59, 18.35], [-5.7, 9.49, 18.35], [-5.7, 7.59, 19.5], [-7.59, 9.49, 21.96], [-7.59, 7.59, 23.12], [-5.7, 9.49, 23.12], [-5.7, 7.59, 24.27], [-7.57, 9.51, 26.77], [-7.56, 7.61, 27.9], [-5.67, 9.52, 27.93], [-5.68, 7.61, 29.08], [-3.8, 5.7, 7.52], [-3.8, 3.8, 8.68], [-1.9, 5.7, 8.68], [-1.9, 3.8, 9.83], [-3.8, 5.7, 12.42], [-3.8, 3.8, 13.58], [-1.9, 5.7, 13.58], [-1.9, 3.8, 14.73], [-3.8, 5.7, 17.19], [-3.8, 3.8, 18.35], [-1.9, 5.7, 18.35], [-1.9, 3.8, 19.5], [-3.8, 5.7, 21.96], [-3.8, 3.8, 23.12], [-1.9, 5.7, 23.12], [-1.9, 3.8, 24.27], [-3.81, 5.68, 26.77], [-3.83, 3.77, 27.92], [-1.92, 5.66, 27.93], [-1.92, 3.77, 29.09], [-7.6, 5.7, 7.52], [-3.8, 7.6, 8.68], [-5.7, 5.7, 8.68], [-5.7, 3.8, 9.83], [-7.59, 5.7, 12.42], [-3.8, 7.59, 13.58], [-5.7, 5.7, 13.58], [-1.9, 7.59, 14.73], [-7.59, 5.7, 17.19], [-3.8, 7.59, 18.35], [-5.7, 5.7, 18.35], [-1.9, 7.59, 19.5], [-7.59, 5.7, 21.96], [-3.8, 7.59, 23.12], [-5.7, 5.7, 23.12], [-1.9, 7.59, 24.27], [-7.58, 5.71, 26.77], [-3.8, 7.59, 27.92], [-5.69, 5.69, 27.96], [-5.7, 3.79, 29.07], [-0.0, 1.9, 7.52], [3.79, 3.8, 8.68], [1.89, 1.9, 8.68], [-9.5, 7.6, 9.83], [0.0, 1.9, 12.42], [0.0, 0.0, 13.58], [1.9, 1.9, 13.58], [-9.49, 7.59, 14.73], [0.0, 1.9, 17.19], [0.0, 0.0, 18.35], [1.9, 1.9, 18.35], [-9.49, 7.59, 19.5], [0.0, 1.9, 21.96], [0.0, 0.0, 23.12], [1.9, 1.9, 23.12], [-9.49, 7.59, 24.27], [-0.0, 1.89, 26.78], [-11.37, 7.6, 27.96], [-9.47, 9.51, 27.92], [-9.47, 7.6, 29.08], [-0.0, 5.7, 7.52], [-0.01, 3.8, 8.68], [-1.9, 1.9, 8.68], [1.89, 3.8, 9.83], [0.0, 5.7, 12.42], [0.0, 3.8, 13.58], [-1.9, 1.9, 13.58], [1.9, 3.8, 14.73], [0.0, 5.7, 17.19], [0.0, 3.8, 18.35], [-1.9, 1.9, 18.35], [1.9, 3.8, 19.5], [0.0, 5.7, 21.96], [0.0, 3.8, 23.12], [-1.9, 1.9, 23.12], [1.9, 3.8, 24.27], [-0.02, 5.66, 26.77], [-0.02, 3.77, 27.96], [-1.92, 1.87, 27.92], [1.9, 3.78, 29.08], [-6.91, 10.81, 56.41], [-7.77, 7.87, 55.22], [-4.83, 8.73, 54.13], [-7.75, 7.84, 51.98], [-4.82, 8.69, 50.89], [-6.94, 10.82, 49.8], [-4.8, 8.68, 47.64], [-6.92, 10.8, 46.53], [-7.78, 7.86, 45.44], [-6.91, 10.79, 43.28], [-7.77, 7.85, 42.17], [-4.83, 8.71, 41.08], [-7.75, 7.83, 38.92], [-4.82, 8.69, 37.81], [-6.94, 10.82, 36.7], [-4.8, 8.66, 34.58], [-6.9, 10.79, 33.42], [-7.74, 7.85, 32.38], [-5.65, 5.75, 56.41], [-2.71, 6.6, 55.22], [-3.56, 3.66, 54.13], [-2.69, 6.57, 51.98], [-3.55, 3.63, 50.89], [-5.67, 5.75, 49.8], [-3.54, 3.62, 47.64], [-5.66, 5.74, 46.53], [-2.72, 6.6, 45.44], [-5.64, 5.72, 43.28], [-2.71, 6.58, 42.17], [-3.56, 3.64, 41.08], [-2.69, 6.57, 38.92], [-3.55, 3.63, 37.81], [-5.68, 5.75, 36.71], [-3.51, 3.59, 34.59], [-5.67, 5.69, 33.46], [-2.73, 6.54, 32.44], [-0.59, 4.48, 56.41], [-1.44, 1.54, 55.22], [1.5, 2.4, 54.13], [-1.42, 1.51, 51.98], [1.51, 2.36, 50.89], [-0.61, 4.49, 49.8], [1.53, 2.35, 47.64], [-0.6, 4.47, 46.53], [-1.45, 1.53, 45.44], [-0.58, 4.46, 43.28], [-1.44, 1.52, 42.17], [1.5, 2.38, 41.08], [-1.43, 1.51, 38.92], [1.51, 2.36, 37.81], [-0.61, 4.49, 36.71], [1.56, 2.34, 34.57], [-0.55, 4.47, 33.45], [-1.42, 1.55, 32.39]], "largest_force_eV_per_A": 0.017}, "notes_on_the_results": {"warnings": ["r²SCAN all but closes SnO's gap, so its edges are less sure.", "In r²SCAN's narrower gaps the two crystals' bands overlap, so charge that passes between them may make the offsets too small."]}, "run_times": ["structure search with the learned potential PET-MAD and D3 (154 atoms): 328 s on 16 vCPUs (AMD EPYC).", "r²SCAN+rVV10 potentials and edges of a bulk crystal in our DFT code, 2 runs (3 to 4 atoms): 7 s each on 16 vCPUs (AMD EPYC, Intel Xeon).", "HSE06 band edges of a bulk crystal in our DFT code, 2 runs (3 to 4 atoms): 7 to 8 s each on 16 vCPUs (AMD EPYC).", "r²SCAN+rVV10 relaxation of a slab in our DFT code, 3 runs (54 to 154 atoms): 70 to 775 s each on 16 vCPUs (AMD EPYC).", "r²SCAN+rVV10 single point of a slab in our DFT code, 3 runs (54 to 154 atoms): 29 to 218 s each on 16 vCPUs (AMD EPYC)."]}